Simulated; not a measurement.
{"subject": "Diffusion of Mg in place of Ru, with one Ru vacancy, along the Σ3 (112)[1-10] symmetric tilt boundary of RuAl (CsCl type)", "series": ["Vacancies, alone or with a guest, diffusing along the Σ3 (112)[1-10] symmetric tilt boundary of RuAl (CsCl type), in which the moving element changes", "Diffusion of Mg in place of Ru, with one Ru vacancy, along grain boundaries of RuAl (CsCl type), in which the boundary changes"], "method": "Plane-wave PAW r²SCAN, at a cutoff of 450 eV, with no spin–orbit coupling, zero-point energy, tunnelling or entropy. The periodic cell has 176 sites and one defect, 9.9 Å from its images. Its size is fixed, as are the atoms at its second boundary, 13.5 Å away. The perfect crystal's cell has 128 sites, and meshes that are about as dense. A learned potential proposed the defect's forms and the hops between them, some of several atoms at once, within about 4.5 Å of the boundary. An optimiser of ours then relaxed on r²SCAN's forces the forms that might be lowest, and the forms and saddles of the lowest routes, aiming at 0.03 eV/Å, on 4 k-points and with a Gaussian smearing of 0.25 eV. Those runs had no spin. It passed by those of the host's hops that the potential, corrected by the case's DFT results, put about 0.3 eV or more under their route's top. Hops in which atoms pass from site to site in a ring round the cell, or that take an antisite about half its width from the rest of the defect, were left out. Each relaxed hop was traced from end to end, in steps that move no atom by more than about 1 Å, so a short one may have no points but its ends and its top. No frequencies were calculated. Each energy is a single point on 24 k-points, with a search for lower electronic states, extrapolated from a smearing of 0.15 eV. There the program solves a few k-points and interpolates to the rest, and the search's trials take a coarser mesh. The other methods are such single points on r²SCAN's deciding structures, on 24 k-points, scaled to their own volume of RuAl: PBEsol (360 eV, lengths × 0.9975) and RPBE (360 eV, lengths × 1.0131). Lengths, charges and moments are r²SCAN's. A route is a chain of hops that carries Mg on without end, at least partly along the named direction, and its migration barrier is its highest point over that defect's lowest form. A guest and its vacancy or extra atom travel together, within about half the cell's width, so routes on which they part are left out. Of the host's atoms only Ru was sent from site to site, so forms and routes with antisites weren't sought, though any that turned up count. They could raise or lower the barrier. Each migration barrier counts from the lowest state in its own cell, so where the boundary binds the mover it can have a higher one than the crystal and still carry more.", "known_errors": "In random cases without a gap, a second search, twice as hard and on another potential, changed the easiest direction's value by 0.03 eV on average (2% of the mean value), and by over 0.1 eV in 4 of 32, and the other direction's by 0.02 eV on average (1% of the mean value), and by over 0.1 eV in 3 of 32. In tests, mostly of metals' grain boundaries, a new search in a cell of about twice the area changed the easiest direction's value by 0.15 eV on average (8% of the mean value), and by over 0.1 eV in 7 of 12, and the other direction's by 0.13 eV on average (6% of the mean value), and by over 0.1 eV in 3 of 11. One ordered boundary or interface at 0 K isn't a real one, which is more disordered and has many routes. ", "lab_check": "Too few measurements could be compared to pass or fail our migration barriers in conducting compounds. The mean error of r²SCAN was 1.56 eV for 3 loosely measured activation energies of guests in films of TiN (205% of their size, with all of ours too high). Such measurements disagree widely, and a film may have open gaps between its grains.", "clean_boundary": {"method": "r²SCAN", "crystal": "CsCl type", "sigma": 3, "disorientation_deg": 60.0, "energy_J_m2": 0.633, "excess_volume_A": 0.14, "work_of_separation_J_m2": 4.86, "roomiest_hole_radius_A": 1.87, "roomiest_hole_radius_in_the_bulk_A": 1.67, "repeat_in_coincidence_cells": 1, "found_by": "A search of 1,492 trials on interatomic potentials, ranked by the learned PET-MAD, varied the grains' slide, the boundary's number of atoms and its repeat, at the crystal's composition. r²SCAN relaxed the lowest candidates, and this is the lowest of those that ended soundly, or the simplest that ties with it."}, "doubts": ["Some of these results are doubtful; see the notes after them."], "in_the_perfect_crystal": [{"defect": "Mg in place of Ru, with one Ru vacancy", "searched": {"PET-MAD": {"starts": 20, "forms": 6, "paths": 7}, "r²SCAN": {"forms": 5, "paths": 2, "further_tops_looked_at": 2}}, "forms": [{"form": "A", "Mg": {"neighbours_A": {"Al": [2.74, 2.74, 2.74, 2.74, 2.74, 2.74, 2.74, 2.74], "Ru": [2.88, 2.88, 2.91, 2.91, 2.91, 2.91]}, "next_atom_beyond_those_A": 4.23, "Voronoi_volume_A3": 14.7, "from_the_nearest_Ru_site_A": 0.0, "Bader_charge_e": 1.57}, "emptiest_Ru_site_before_it_was_emptied": {"neighbours_A": {"Al": [2.58, 2.58, 2.58, 2.58, 2.58, 2.58, 2.58, 2.58], "Ru": [2.98, 2.98, 2.98, 2.98, 2.98, 2.98]}, "next_atom_beyond_those_A": 4.22, "Voronoi_volume_A3": 13.3}, "nearest_atom_to_that_site_now_A": 2.57, "Mg_to_that_A": 5.97, "over_the_lowest_form_eV": {"r²SCAN": 0.0}}, {"form": "B", "Mg": {"neighbours_A": {"Al": [2.72, 2.72, 2.72, 2.72, 2.77, 2.77, 2.77, 2.78], "Ru": [2.87, 2.88, 2.88, 2.88, 2.88]}, "next_atom_beyond_those_A": 4.2, "Voronoi_volume_A3": 15.2, "from_the_nearest_Ru_site_A": 0.05, "Bader_charge_e": 1.56}, "emptiest_Ru_site_before_it_was_emptied": {"neighbours_A": {"Al": [2.58, 2.58, 2.58, 2.58, 2.58, 2.58, 2.58, 2.58], "Ru": [2.98, 2.98, 2.98, 2.98, 2.98, 2.98]}, "next_atom_beyond_those_A": 4.22, "Voronoi_volume_A3": 13.3}, "nearest_atom_to_that_site_now_A": 2.6, "Mg_to_that_A": 3.03, "over_the_lowest_form_eV": {"r²SCAN": 0.13}}, {"form": "C", "Mg": {"neighbours_A": {"Al": [2.73, 2.74, 2.74, 2.74, 2.74, 2.74, 2.75, 2.75], "Ru": [2.9, 2.9, 2.91, 2.91, 2.92, 2.92]}, "next_atom_beyond_those_A": 4.22, "Voronoi_volume_A3": 14.7, "from_the_nearest_Ru_site_A": 0.01, "Bader_charge_e": 1.57}, "emptiest_Ru_site_before_it_was_emptied": {"neighbours_A": {"Al": [2.58, 2.58, 2.58, 2.58, 2.58, 2.58, 2.58, 2.58], "Ru": [2.98, 2.98, 2.98, 2.98, 2.98, 2.98]}, "next_atom_beyond_those_A": 4.22, "Voronoi_volume_A3": 13.3}, "nearest_atom_to_that_site_now_A": 2.52, "Mg_to_that_A": 4.21, "over_the_lowest_form_eV": {"r²SCAN": 0.25}}], "main_hops": [{"hop": 1, "between_forms": ["B", "B"], "atoms_that_move_A": [["Mg", 3.07]], "Mg_at_the_top": {"neighbours_A": {"Al": [2.51, 2.51, 2.51, 2.51]}, "next_atom_beyond_those_A": 3.25, "Voronoi_volume_A3": 19.1, "Bader_charge_e": 1.55}, "top_over_its_two_ends_eV": {"r²SCAN": [1.56, 1.56]}, "top_over_the_lowest_form_eV": {"r²SCAN": 1.69}}, {"hop": 2, "between_forms": ["B", "C"], "atoms_that_move_A": [["Ru", 2.95]], "Ru_at_the_top": {"neighbours_A": {"Al": [2.38, 2.38, 2.39, 2.39]}, "next_atom_beyond_those_A": 3.25, "Voronoi_volume_A3": 17.9, "Bader_charge_e": -1.7}, "top_over_its_two_ends_eV": {"r²SCAN": [2.21, 2.09]}, "top_over_the_lowest_form_eV": {"r²SCAN": 2.34}}], "lowest_route_in_any_direction": {"hops_in_a_repeat": 5, "repeat_A": 2.98, "highest_hop": 2, "migration_barrier_eV": {"r²SCAN": 2.34, "PBEsol": 2.45, "RPBE": 2.19}}}], "at_the_boundary": [{"defect": "Mg in place of Ru, with one Ru vacancy", "searched": {"PET-MAD": {"starts": 76, "forms": 67, "paths": 184}, "r²SCAN": {"forms": 24, "paths": 19, "further_tops_looked_at": 2}}, "forms": [{"form": "A", "Mg": {"height_A": 0.96, "neighbours_A": {"Al": [2.66, 2.78, 2.78, 2.81, 2.87, 2.87, 3.01, 3.26], "Ru": [2.78, 2.79, 3.04, 3.04, 3.16]}, "next_atom_beyond_those_A": 3.63, "Voronoi_volume_A3": 17.7, "from_the_nearest_Ru_site_A": 0.31, "Bader_charge_e": 1.56}, "emptiest_Ru_site_before_it_was_emptied": {"height_A": 1.26, "neighbours_A": {"Ru": [2.51, 2.94, 2.94, 2.97, 2.97, 3.0], "Al": [2.57, 2.61, 2.61, 2.61, 2.64, 2.64, 2.65]}, "next_atom_beyond_those_A": 3.66, "Voronoi_volume_A3": 13.6}, "nearest_atom_to_that_site_now_A": 2.21, "Mg_to_that_A": 2.21, "over_the_lowest_form_eV": {"r²SCAN": 0.0}}, {"form": "B", "Mg": {"height_A": 1.25, "neighbours_A": {"Ru": [2.6, 2.81, 2.88, 2.91, 2.92], "Al": [2.68, 2.75, 2.76, 2.77, 2.77, 2.77, 2.79]}, "next_atom_beyond_those_A": 3.54, "Voronoi_volume_A3": 15.7, "from_the_nearest_Ru_site_A": 0.11, "Bader_charge_e": 1.56}, "emptiest_Ru_site_before_it_was_emptied": {"height_A": 0.0, "neighbours_A": {"Al": [2.56, 2.6, 2.63, 2.63, 2.68, 2.68, 2.68, 2.68], "Ru": [2.94, 2.94, 2.94, 2.94, 3.07, 3.07]}, "next_atom_beyond_those_A": 4.13, "Voronoi_volume_A3": 14.0}, "nearest_atom_to_that_site_now_A": 2.59, "Mg_to_that_A": 2.89, "over_the_lowest_form_eV": {"r²SCAN": 0.51}}, {"form": "C", "Mg": {"height_A": 1.2, "neighbours_A": {"Ru": [2.57, 2.81, 2.81, 2.91, 2.91], "Al": [2.69, 2.75, 2.77, 2.77, 2.8, 2.8, 2.83]}, "next_atom_beyond_those_A": 3.48, "Voronoi_volume_A3": 15.3, "from_the_nearest_Ru_site_A": 0.1, "Bader_charge_e": 1.56, "moment_muB": 0.0}, "emptiest_Ru_site_before_it_was_emptied": {"height_A": 3.74, "neighbours_A": {"Al": [2.53, 2.57, 2.57, 2.57, 2.57, 2.58, 2.58, 2.59], "Ru": [2.96, 2.96, 2.98, 3.0, 3.04, 3.04]}, "next_atom_beyond_those_A": 4.19, "Voronoi_volume_A3": 13.2}, "nearest_atom_to_that_site_now_A": 2.59, "Mg_to_that_A": 3.0, "over_the_lowest_form_eV": {"r²SCAN": 0.66}}, {"form": "D", "Mg": {"height_A": 0.0, "neighbours_A": {"Al": [2.67, 2.73, 2.74, 2.77, 2.81, 2.81, 2.82, 2.82], "Ru": [2.84, 2.88, 2.91, 2.94, 2.99]}, "next_atom_beyond_those_A": 4.12, "Voronoi_volume_A3": 15.6, "from_the_nearest_Ru_site_A": 0.01, "Bader_charge_e": 1.56}, "emptiest_Ru_site_before_it_was_emptied": {"height_A": 1.26, "neighbours_A": {"Ru": [2.51, 2.94, 2.94, 2.97, 2.97, 3.0], "Al": [2.57, 2.61, 2.61, 2.61, 2.64, 2.64, 2.65]}, "next_atom_beyond_those_A": 3.66, "Voronoi_volume_A3": 13.6}, "nearest_atom_to_that_site_now_A": 2.44, "Mg_to_that_A": 2.94, "over_the_lowest_form_eV": {"r²SCAN": 0.66}}, {"form": "E", "Mg": {"height_A": 1.24, "neighbours_A": {"Ru": [2.58, 2.83, 2.84, 2.89, 2.95, 2.97], "Al": [2.65, 2.74, 2.75, 2.76, 2.8, 2.8, 2.81]}, "next_atom_beyond_those_A": 3.44, "Voronoi_volume_A3": 14.9, "from_the_nearest_Ru_site_A": 0.16, "Bader_charge_e": 1.58}, "emptiest_Ru_site_before_it_was_emptied": {"height_A": 2.46, "neighbours_A": {"Al": [2.54, 2.54, 2.56, 2.58, 2.59, 2.6, 2.6, 2.62], "Ru": [2.97, 2.97, 2.99, 3.04, 3.04, 3.07]}, "next_atom_beyond_those_A": 4.13, "Voronoi_volume_A3": 13.3}, "nearest_atom_to_that_site_now_A": 2.36, "Mg_to_that_A": 4.1, "over_the_lowest_form_eV": {"r²SCAN": 0.9}}, {"form": "F", "Mg": {"height_A": 0.01, "neighbours_A": {"Al": [2.67, 2.73, 2.74, 2.75, 2.82, 2.83, 2.84, 2.84], "Ru": [2.88, 2.88, 2.91, 2.91, 2.99, 3.0]}, "next_atom_beyond_those_A": 4.1, "Voronoi_volume_A3": 15.2, "from_the_nearest_Ru_site_A": 0.03, "Bader_charge_e": 1.58}, "emptiest_Ru_site_before_it_was_emptied": {"height_A": 2.46, "neighbours_A": {"Al": [2.54, 2.54, 2.56, 2.58, 2.59, 2.6, 2.6, 2.62], "Ru": [2.97, 2.97, 2.99, 3.04, 3.04, 3.07]}, "next_atom_beyond_those_A": 4.13, "Voronoi_volume_A3": 13.3}, "nearest_atom_to_that_site_now_A": 2.45, "Mg_to_that_A": 4.1, "over_the_lowest_form_eV": {"r²SCAN": 1.05}}, {"form": "G", "Mg": {"height_A": 2.51, "neighbours_A": {"Al": [2.69, 2.73, 2.73, 2.75, 2.75, 2.76, 2.76, 2.81], "Ru": [2.83, 2.83, 2.87, 2.93, 2.93]}, "next_atom_beyond_those_A": 4.17, "Voronoi_volume_A3": 15.2, "from_the_nearest_Ru_site_A": 0.06, "Bader_charge_e": 1.56, "moment_muB": 0.0}, "emptiest_Ru_site_before_it_was_emptied": {"height_A": 0.0, "neighbours_A": {"Al": [2.56, 2.6, 2.63, 2.63, 2.68, 2.68, 2.68, 2.68], "Ru": [2.94, 2.94, 2.94, 2.94, 3.07, 3.07]}, "next_atom_beyond_those_A": 4.13, "Voronoi_volume_A3": 14.0}, "nearest_atom_to_that_site_now_A": 2.55, "Mg_to_that_A": 3.12, "over_the_lowest_form_eV": {"r²SCAN": 1.12}}, {"form": "H", "Mg": {"height_A": 0.06, "neighbours_A": {"Al": [2.65, 2.71, 2.76, 2.79, 2.8, 2.8, 2.89, 2.89], "Ru": [2.82, 2.82, 2.89, 2.89, 2.93]}, "next_atom_beyond_those_A": 4.07, "Voronoi_volume_A3": 15.4, "from_the_nearest_Ru_site_A": 0.09, "Bader_charge_e": 1.55}, "emptiest_Ru_site_before_it_was_emptied": {"height_A": 2.46, "neighbours_A": {"Al": [2.54, 2.54, 2.56, 2.58, 2.59, 2.6, 2.6, 2.62], "Ru": [2.97, 2.97, 2.99, 3.04, 3.04, 3.07]}, "next_atom_beyond_those_A": 4.13, "Voronoi_volume_A3": 13.3}, "nearest_atom_to_that_site_now_A": 2.57, "Mg_to_that_A": 3.16, "over_the_lowest_form_eV": {"r²SCAN": 1.21}}], "main_hops": [{"hop": 1, "between_forms": ["D", "B"], "atoms_that_move_A": [["Mg", 2.9]], "Mg_at_the_top": {"height_A": 0.63, "neighbours_A": {"Al": [2.51, 2.52, 2.55, 2.8], "Ru": [2.52]}, "next_atom_beyond_those_A": 3.21, "Voronoi_volume_A3": 18.8, "Bader_charge_e": 1.55}, "top_over_its_two_ends_eV": {"r²SCAN": [1.07, 1.23]}, "top_over_the_lowest_form_eV": {"r²SCAN": 1.73}}, {"hop": 2, "between_forms": ["D", "F"], "atoms_that_move_A": [["Ru", 2.96]], "Ru_at_the_top": {"height_A": 1.82, "neighbours_A": {"Al": [2.39, 2.4, 2.41, 2.42]}, "next_atom_beyond_those_A": 3.19, "Voronoi_volume_A3": 17.7, "Bader_charge_e": -1.68, "moment_muB": 0.01}, "top_over_its_two_ends_eV": {"r²SCAN": [1.97, 1.58]}, "top_over_the_lowest_form_eV": {"r²SCAN": 2.63}}, {"hop": 3, "between_forms": ["one that isn't listed", "one that isn't listed"], "atoms_that_move_A": [["Ru", 3.03]], "Ru_at_the_top": {"height_A": 0.69, "neighbours_A": {"Al": [2.4, 2.41], "Ru": [2.44], "Mg": [2.5]}, "next_atom_beyond_those_A": 2.87, "Voronoi_volume_A3": 17.4, "Bader_charge_e": -1.28}, "top_over_the_lowest_form_eV": {"r²SCAN": 3.05}}, {"hop": 4, "between_forms": ["H", "G"], "atoms_that_move_A": [["Mg", 3.21]], "Mg_at_the_top": {"height_A": 1.16, "neighbours_A": {"Al": [2.52, 2.53, 2.53, 2.54]}, "next_atom_beyond_those_A": 3.21, "Voronoi_volume_A3": 19.5, "Bader_charge_e": 1.53}, "top_over_its_two_ends_eV": {"r²SCAN": [1.86, 1.95]}, "top_over_the_lowest_form_eV": {"r²SCAN": 3.07}}, {"hop": 5, "between_forms": ["C", "E"], "atoms_that_move_A": [["Ru", 3.01]], "Ru_at_the_top": {"height_A": 3.11, "neighbours_A": {"Al": [2.38, 2.38, 2.39, 2.4]}, "next_atom_beyond_those_A": 3.22, "Voronoi_volume_A3": 17.9, "Bader_charge_e": -1.71}, "top_over_its_two_ends_eV": {"r²SCAN": [2.43, 2.2]}, "top_over_the_lowest_form_eV": {"r²SCAN": 3.09}}], "lowest_route_along_[1-10]": {"hops_in_a_repeat": 6, "repeat_A": {"[1-10]": 4.22, "[11-1]": 0.0}, "highest_hop": 2, "migration_barrier_eV": {"r²SCAN": 2.63, "PBEsol": 2.69, "RPBE": 2.43}}, "lowest_route_along_[11-1]": {"hops_in_a_repeat": 17, "repeat_A": {"[1-10]": 4.22, "[11-1]": 5.17}, "highest_hop": 5, "migration_barrier_eV": {"r²SCAN": 3.09, "PBEsol": 3.15, "RPBE": 2.88}}}], "result": {"in the perfect crystal": {"migration_barrier_eV": {"r²SCAN": 2.34, "PBEsol": 2.45, "RPBE": 2.19}}, "along [1-10]": {"migration_barrier_eV": {"r²SCAN": 2.63, "PBEsol": 2.69, "RPBE": 2.43}}, "along [11-1]": {"migration_barrier_eV": {"r²SCAN": 3.09, "PBEsol": 3.15, "RPBE": 2.88}}, "segregation_energy_eV_negative_if_bound": {"r²SCAN": -0.95, "PBEsol": -0.98, "RPBE": -0.91}, "easiest_top_over_the_lowest_state_in_the_perfect_crystal_eV": {"r²SCAN": 1.68, "PBEsol": 1.71, "RPBE": 1.53}, "easiest_direction_less_the_perfect_crystal_eV": {"r²SCAN": 0.29, "PBEsol": 0.23, "RPBE": 0.24}, "agreement": "The methods agree on the sign. In r²SCAN, PBEsol and RPBE the migration barrier is higher along the boundary. They span 0.06 eV, or 21% of the largest.", "with_the_segregation_energy_counted": {"about": "That difference plus the segregation energy is the change in the activation energy of the flux that this defect carries, while it's dilute and in equilibrium with the perfect crystal. A strongly bound one soon fills its sites, and then gains less. Another defect may carry more.", "easiest_direction_less_the_perfect_crystal_eV": {"r²SCAN": -0.66, "PBEsol": -0.75, "RPBE": -0.67}, "agreement": "The methods agree on the sign. In r²SCAN, PBEsol and RPBE that flux has a lower activation energy along the boundary. They span 0.09 eV, or 12% of the largest."}, "log10_rates": {"about": "The common logarithm of (kT/h) exp(−E/kT), per second, with that migration barrier as E. The prefactor is assumed, and entropies and correlation are left out, so it may be off by a few powers of ten. It's for a defect that is already there.", "at_100_C": {"easiest direction": {"r²SCAN": -22.6, "PBEsol": -23.4, "RPBE": -19.9, "spread": 3.5}, "perfect crystal": {"r²SCAN": -18.7, "PBEsol": -20.2, "RPBE": -16.7, "spread": 3.5}}, "at_400_C": {"easiest direction": {"r²SCAN": -6.5, "PBEsol": -7.0, "RPBE": -5.0, "spread": 2.0}, "perfect crystal": {"r²SCAN": -4.4, "PBEsol": -5.2, "RPBE": -3.2, "spread": 2.0}}}}, "structures": {"of": "Mg in place of Ru, with one Ru vacancy, at the boundary, relaxed in r²SCAN", "cell_A": [[8.4373, 5.1668, 0.0], [-8.4373, 5.1668, 0.0], [0.0, 0.0, 27.0687]], "boundary_at_z_A": 13.53, "symbols": "Al Al Al Al Al Al Al Al Al Al Al Al Ru Ru Ru Ru Ru Ru Ru Ru Ru Ru Ru Ru Al Al Al Al Al Al Al Al Al Al Al Al Al Al Al Al Al Al Al Al Al Al Al Al Al Al Al Al Al Al Al Al Al Al Al Al Al Al Al Al Al Al Al Al Al Al Al Al Al Al Al Al Al Al Al Al Al Al Al Al Al Al Al Al Al Al Al Al Al Al Al Al Al Al Al Al Ru Ru Ru Ru Ru Ru Ru Ru Ru Ru Ru Ru Ru Ru Ru Ru Ru Ru Ru Ru Ru Ru Ru Ru Ru Ru Ru Ru Ru Ru Ru Ru Ru Ru Ru Ru Ru Ru Ru Ru Ru Ru Ru Ru Ru Ru Ru Ru Ru Ru Ru Ru Ru Ru Ru Ru Ru Ru Ru Ru Ru Ru Ru Ru Ru Ru Ru Ru Ru Ru Ru Ru Ru Ru Mg", "lowest_form_A": [[-3.16, 6.12, 0.0], [-1.06, 7.74, 1.36], [-1.06, 7.74, 25.71], [1.06, 0.95, 0.0], [3.16, 2.57, 1.36], [3.16, 2.57, 25.71], [1.06, 6.12, 0.0], [3.16, 7.74, 1.36], [3.16, 7.74, 25.71], [5.27, 6.12, 0.0], [7.38, 7.74, 1.36], [7.38, 7.74, 25.71], [-3.16, 8.68, 0.0], [-1.06, 10.3, 1.26], [-1.06, 10.3, 25.81], [1.06, 3.52, 0.0], [3.16, 5.14, 1.26], [3.16, 5.14, 25.81], [1.06, 8.68, 0.0], [3.16, 10.3, 1.26], [3.16, 10.3, 25.81], [5.27, 8.68, 0.0], [7.38, 10.3, 1.26], [7.38, 10.3, 25.81], [-3.16, 9.44, 2.52], [-1.06, 6.05, 3.74], [-3.16, 7.76, 4.92], [-1.06, 9.51, 6.17], [-3.16, 6.04, 7.37], [-1.06, 7.8, 8.61], [-3.16, 9.49, 9.79], [-0.96, 6.14, 10.96], [-3.16, 7.92, 12.18], [-1.05, 9.4, 13.53], [-3.16, 7.61, 14.87], [-1.04, 6.02, 16.03], [-3.16, 9.42, 17.29], [-1.05, 7.74, 18.45], [-3.16, 5.98, 19.71], [-1.06, 9.47, 20.9], [-3.16, 7.72, 22.15], [-1.06, 6.03, 23.32], [-3.16, 9.43, 24.55], [1.05, 4.28, 2.52], [3.16, 0.89, 3.74], [1.05, 2.59, 4.92], [3.16, 4.34, 6.17], [1.06, 0.88, 7.36], [3.16, 2.63, 8.61], [1.04, 4.35, 9.79], [3.07, 0.98, 10.96], [1.04, 2.64, 12.16], [3.16, 4.23, 13.53], [1.07, 2.56, 14.91], [3.15, 0.86, 16.03], [1.07, 4.26, 17.28], [3.16, 2.57, 18.45], [1.06, 0.82, 19.7], [3.16, 4.3, 20.9], [1.05, 2.55, 22.15], [3.16, 0.86, 23.32], [1.05, 4.26, 24.55], [1.05, 9.44, 2.52], [3.16, 6.05, 3.74], [1.05, 7.75, 4.92], [3.16, 9.52, 6.17], [1.05, 6.04, 7.36], [3.19, 7.82, 8.61], [1.07, 9.52, 9.79], [3.18, 6.11, 11.01], [1.07, 7.81, 12.16], [2.94, 9.35, 13.6], [1.04, 7.73, 14.9], [3.19, 6.02, 16.06], [1.04, 9.43, 17.28], [3.17, 7.74, 18.47], [1.05, 5.99, 19.7], [3.16, 9.47, 20.89], [1.05, 7.72, 22.15], [3.16, 6.03, 23.32], [1.05, 9.43, 24.55], [5.27, 9.44, 2.52], [7.38, 6.05, 3.74], [5.27, 7.75, 4.91], [7.39, 9.52, 6.17], [5.27, 6.04, 7.36], [7.36, 7.81, 8.61], [5.27, 9.48, 9.74], [7.37, 6.11, 11.01], [5.27, 7.68, 12.17], [7.61, 9.35, 13.6], [5.27, 7.67, 14.91], [7.36, 6.02, 16.06], [5.27, 9.42, 17.27], [7.38, 7.74, 18.47], [5.27, 5.98, 19.71], [7.38, 9.47, 20.89], [5.27, 7.72, 22.15], [7.38, 6.03, 23.32], [5.27, 9.42, 24.55], [-3.16, 6.85, 2.46], [-1.05, 8.63, 3.74], [-3.16, 10.34, 4.93], [-1.06, 6.93, 6.16], [-3.16, 8.63, 7.36], [-1.06, 5.21, 8.6], [-3.16, 6.9, 9.85], [-1.05, 8.69, 11.06], [-1.01, 6.79, 13.5], [-1.09, 8.59, 15.98], [-3.16, 6.84, 17.27], [-1.06, 5.15, 18.44], [-3.17, 8.57, 19.7], [-1.06, 6.88, 20.9], [-3.17, 10.31, 22.14], [-1.05, 8.6, 23.33], [-3.17, 6.84, 24.61], [1.05, 1.69, 2.46], [3.16, 3.46, 3.74], [1.06, 5.18, 4.93], [3.16, 1.76, 6.17], [1.05, 3.46, 7.36], [3.16, 0.05, 8.6], [1.01, 1.78, 9.77], [3.16, 3.52, 11.06], [1.01, 0.09, 12.26], [3.12, 1.62, 13.5], [1.01, 0.01, 14.84], [3.2, 3.43, 15.98], [1.05, 1.69, 17.28], [3.17, -0.02, 18.44], [1.05, 3.4, 19.7], [3.16, 1.72, 20.9], [1.05, 5.14, 22.14], [3.16, 3.44, 23.33], [1.05, 1.67, 24.61], [1.05, 6.85, 2.46], [3.16, 8.63, 3.73], [1.05, 10.34, 4.93], [3.16, 6.93, 6.17], [1.06, 8.63, 7.36], [3.16, 5.21, 8.6], [1.1, 6.95, 9.77], [3.22, 8.74, 11.13], [1.1, 5.25, 12.26], [3.17, 6.85, 13.54], [1.1, 5.18, 14.84], [3.16, 8.61, 16.0], [1.06, 6.85, 17.28], [3.17, 5.14, 18.47], [1.05, 8.57, 19.71], [3.16, 6.88, 20.9], [1.05, 10.31, 22.14], [3.16, 8.61, 23.33], [1.05, 6.84, 24.61], [5.27, 6.85, 2.45], [7.38, 8.63, 3.74], [5.27, 10.35, 4.93], [7.38, 6.93, 6.17], [5.27, 8.63, 7.34], [7.38, 5.21, 8.6], [5.27, 6.92, 9.78], [7.33, 8.74, 11.13], [5.27, 5.22, 12.28], [7.38, 6.85, 13.54], [5.27, 5.11, 14.8], [7.38, 8.61, 16.0], [5.27, 6.85, 17.28], [7.38, 5.14, 18.47], [5.27, 8.57, 19.71], [7.38, 6.88, 20.9], [5.27, 10.31, 22.14], [7.38, 8.61, 23.33], [5.27, 6.83, 24.61], [-3.16, 5.29, 12.58]], "top_of_the_easiest_route_A": [[-3.16, 6.12, 0.0], [-1.06, 7.74, 1.36], [-1.06, 7.74, 25.71], [1.06, 0.95, 0.0], [3.16, 2.57, 1.36], [3.16, 2.57, 25.71], [1.06, 6.12, 0.0], [3.16, 7.74, 1.36], [3.16, 7.74, 25.71], [5.27, 6.12, 0.0], [7.38, 7.74, 1.36], [7.38, 7.74, 25.71], [-3.16, 8.68, 0.0], [-1.06, 10.3, 1.26], [-1.06, 10.3, 25.81], [1.06, 3.52, 0.0], [3.16, 5.14, 1.26], [3.16, 5.14, 25.81], [1.06, 8.68, 0.0], [3.16, 10.3, 1.26], [3.16, 10.3, 25.81], [5.27, 8.68, 0.0], [7.38, 10.3, 1.26], [7.38, 10.3, 25.81], [-3.17, 9.43, 2.52], [-1.06, 6.04, 3.74], [-3.16, 7.74, 4.92], [-1.06, 9.49, 6.18], [-3.18, 6.02, 7.34], [-1.04, 7.8, 8.6], [-3.18, 9.44, 9.77], [-0.91, 6.22, 10.84], [-3.3, 7.6, 12.13], [-1.02, 9.55, 13.57], [-3.27, 7.83, 14.92], [-1.06, 6.0, 16.16], [-3.16, 9.48, 17.26], [-1.06, 7.76, 18.47], [-3.17, 6.03, 19.71], [-1.06, 9.49, 20.9], [-3.16, 7.74, 22.15], [-1.06, 6.04, 23.33], [-3.16, 9.43, 24.56], [1.05, 4.27, 2.52], [3.16, 0.88, 3.74], [1.05, 2.57, 4.93], [3.16, 4.32, 6.18], [1.02, 0.85, 7.32], [3.18, 2.62, 8.6], [1.03, 4.33, 9.8], [3.17, 0.87, 10.99], [0.91, 2.68, 12.12], [3.11, 4.25, 13.54], [1.06, 2.59, 14.9], [3.2, 0.92, 16.05], [1.05, 4.31, 17.32], [3.17, 2.6, 18.47], [1.06, 0.85, 19.71], [3.17, 4.33, 20.91], [1.05, 2.57, 22.16], [3.16, 0.88, 23.33], [1.06, 4.27, 24.56], [1.05, 9.43, 2.51], [3.16, 6.04, 3.74], [1.05, 7.73, 4.92], [3.15, 9.49, 6.15], [1.06, 6.01, 7.35], [3.19, 7.78, 8.57], [1.05, 9.47, 9.81], [3.15, 6.03, 11.04], [1.17, 7.85, 12.11], [3.27, 9.43, 13.5], [1.15, 7.82, 14.97], [3.19, 6.11, 16.09], [1.06, 9.47, 17.29], [3.18, 7.77, 18.47], [1.07, 6.02, 19.72], [3.16, 9.49, 20.9], [1.06, 7.74, 22.16], [3.16, 6.04, 23.33], [1.05, 9.44, 24.56], [5.27, 9.43, 2.51], [7.37, 6.04, 3.74], [5.26, 7.73, 4.89], [7.39, 9.49, 6.16], [5.27, 6.01, 7.38], [7.35, 7.77, 8.59], [5.17, 9.47, 9.59], [7.36, 6.08, 11.04], [5.15, 7.49, 12.3], [7.54, 9.32, 13.78], [5.28, 7.81, 14.93], [7.39, 6.03, 16.03], [5.29, 9.52, 17.23], [7.4, 7.75, 18.5], [5.28, 6.02, 19.72], [7.38, 9.48, 20.93], [5.28, 7.74, 22.15], [7.38, 6.04, 23.33], [5.27, 9.44, 24.56], [-3.16, 6.85, 2.45], [-1.06, 8.62, 3.74], [-3.17, 10.32, 4.93], [-1.05, 6.9, 6.17], [-3.16, 8.6, 7.36], [-1.08, 5.18, 8.6], [-3.14, 6.84, 9.8], [-1.08, 8.65, 11.17], [-3.1, 5.28, 14.67], [-1.06, 8.59, 15.94], [-3.16, 6.91, 17.27], [-1.06, 5.17, 18.52], [-3.16, 8.61, 19.7], [-1.05, 6.91, 20.91], [-3.16, 10.33, 22.15], [-1.05, 8.62, 23.33], [-3.16, 6.85, 24.61], [1.05, 1.68, 2.45], [3.16, 3.45, 3.74], [1.06, 5.16, 4.93], [3.16, 1.74, 6.15], [1.05, 3.43, 7.39], [3.12, 0.03, 8.56], [1.04, 1.72, 9.76], [3.1, 3.46, 11.07], [1.08, 0.1, 12.26], [3.08, 1.69, 13.53], [1.1, 0.03, 14.8], [3.13, 3.52, 16.03], [1.06, 1.71, 17.28], [3.17, 0.01, 18.47], [1.06, 3.43, 19.72], [3.16, 1.74, 20.91], [1.06, 5.16, 22.15], [3.16, 3.45, 23.34], [1.05, 1.68, 24.62], [1.05, 6.84, 2.45], [3.16, 8.62, 3.72], [1.04, 10.33, 4.91], [3.16, 6.9, 6.15], [1.06, 8.61, 7.35], [3.17, 5.18, 8.6], [1.12, 6.92, 9.76], [3.26, 8.66, 11.06], [0.99, 5.24, 12.28], [3.09, 6.83, 13.56], [1.09, 5.24, 14.89], [3.2, 8.69, 16.01], [1.06, 6.9, 17.3], [3.18, 5.18, 18.49], [1.06, 8.61, 19.71], [3.17, 6.91, 20.91], [1.06, 10.33, 22.15], [3.17, 8.62, 23.34], [1.05, 6.85, 24.62], [5.27, 6.84, 2.45], [7.38, 8.62, 3.73], [5.27, 10.33, 4.92], [7.36, 6.9, 6.15], [5.27, 8.59, 7.3], [7.38, 5.19, 8.63], [5.27, 6.92, 9.84], [6.32, 9.52, 11.72], [5.26, 5.04, 12.26], [7.37, 6.89, 13.54], [5.25, 5.23, 14.78], [7.4, 8.61, 16.09], [5.29, 6.9, 17.29], [7.38, 5.17, 18.46], [5.28, 8.62, 19.7], [7.39, 6.9, 20.92], [5.27, 10.33, 22.14], [7.38, 8.62, 23.34], [5.27, 6.85, 24.62], [-1.04, 6.77, 13.5]]}, "notes_on_the_results": {"doubts": ["For Mg in place of Ru, with one Ru vacancy, at the boundary: its route along [11-1] passes a form with an atom on another element's site, and such routes weren't sought systematically."]}, "run_times": ["search for forms and paths on the learned potential PET-MAD, 2 runs (175 atoms): 42 to 1,169 s each on 16 vCPUs (AMD EPYC 9755, Intel Xeon).", "r²SCAN relaxations of forms, paths and saddles in the DFT code, 12 runs (175 atoms): 13 to 179 s each on one H100.", "force constants on the learned potential PET-MAD, from which DFT's optimiser starts, 9 runs (175 atoms): 41 to 522 s each on 8 vCPUs (AMD EPYC, AMD EPYC 9755, Intel Xeon).", "search for forms and paths on the learned potential PET-MAD, 12 runs (127 to 175 atoms): 2 to 230 s each on 8 vCPUs (AMD EPYC, AMD EPYC 9755, Intel Xeon).", "r²SCAN single point, with a search for lower electronic states, in the DFT code, 18 runs (127 to 175 atoms): 33 to 163 s each on one H100.", "PBEsol stresses of the perfect crystal, for its lattice, in the DFT code (2 atoms): 5 s on 16 vCPUs (AMD EPYC).", "PBEsol single point, with a search for lower electronic states, in the DFT code, 7 runs (127 to 176 atoms): 18 to 23 s each on one H100.", "RPBE stresses of the perfect crystal, for its lattice, in the DFT code (2 atoms): 5 s on 16 vCPUs (AMD EPYC).", "RPBE single point, with a search for lower electronic states, in the DFT code, 6 runs (127 to 175 atoms): 19 to 30 s each on one H100.", "r²SCAN single point, with a search for lower electronic states, in the DFT code, 2 runs (128 to 176 atoms): 28 to 91 s each on one H200.", "RPBE single point, with a search for lower electronic states, in the DFT code, 2 runs (128 to 176 atoms): 17 to 20 s each on one H200.", "r²SCAN relaxations of forms, paths and saddles in the DFT code, 6 runs (127 atoms): 172 to 540 s each on 8 vCPUs (AMD EPYC 9755).", "PBEsol single point, with a search for lower electronic states, in the DFT code (128 atoms): 17 s on one H200."]}